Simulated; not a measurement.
{"formula": "CsNaThF6", "space_group": "P-3", "property": "orbital make-up of the electronic states", "method": {"name": "r²SCAN, with Löwdin's projections of the states", "program": "our DFT code", "known_error": "In our tests on 61 crystals, our DFT code and VASP agreed within 0.05 eV on a centre and 1 point on a share nine times in ten, but another choice of orbitals often changes a share by 10 to 60% of itself, and typically moves a centre by 0.1 eV, or by 0.3 for an early metal's d and 0.7 for a metal's p."}, "notes": ["Our DFT code projects the states on free atoms' orbitals, made orthogonal by Löwdin's method, and our own script averages over energy, so counts and shares are approximate.", "A shell's centre is the mean energy of the middle 80% of its filled states, over all its element's atoms, and its marks are the means around their 10% and 90% points. Its count includes its share of the bonds, so a formally empty shell has one too.", "What a shell has below the lowest energy that is counted, as in the 2s bands of N, O and F, is left out, so its count can be short.", "Energies are from the valence-band top, and states are counted down to −12 eV, or −17 for Cs 5p. A shell may have gaps between its marks, so its centre is a mean and needn't be a level. Weight in a distant band can pull a mark far out, and the centre too.", "The shares of the highest filled and the lowest empty state are means over any states that are degenerate with them. Those within 0.3 eV can differ, since a flatter band nearby can outweigh that state.", "In reality the 5f states of Th are much changed by spin–orbit coupling and by correlation, which are left out, so their figures are only a rough guide.", "The rest of the states lies in shells that aren't named, such as most elements' outer s, or in no orbital, as between the atoms. Most metals' empty p shells aren't projected on, so their neighbours' counts and shares take in part of that weight.", "The empty d shell of Cs isn't projected on, so the other atoms' shares take in part of that weight.", "The d shell of Th is wide enough to take in part of the neighbours' states, so its weight in the filled states can be too high.", "The f shell of Th is empty in the free atom, so its count is mixed in from other states, and its weight in the filled states depends much on the projection.", "r²SCAN puts the empty f levels of Th too low, so their share of the lowest empty states can be too high.", "These states are calculated without spin–orbit coupling, which would split Cs 5p, Th 5f and Th 6d.", "The remaining notes are on the crystal's structure and ground state.", "The gap of a halide in r²SCAN is typically 25 to 35% too narrow, by our tests."], "values": {"filled_shells": {"Cs 5p": {"electrons_per_atom": 5.9, "centre_eV": -4.17, "lower_mark_eV": -4.5, "upper_mark_eV": -2.5}, "Th 6d": {"electrons_per_atom": 1.1, "centre_eV": -2.21, "lower_mark_eV": -3.0, "upper_mark_eV": -1.1}, "Th 5f": {"electrons_per_atom": 0.5, "centre_eV": -1.3, "lower_mark_eV": -2.3, "upper_mark_eV": -0.5}, "F 2p": {"electrons_per_atom": 5.6, "centre_eV": -1.1, "lower_mark_eV": -2.5, "upper_mark_eV": -0.2}}, "shares_within_0.3_eV_of_the_valence_band_top_percent": {"F 2p": 95, "the rest": 5}, "shares_within_0.3_eV_of_the_conduction_band_bottom_percent": {"Th 5f": 95, "F 2p": 2, "Th 6d": 2, "the rest": 1}, "shares_of_the_highest_filled_state_percent": {"F 2p": 93, "Th 5f": 1, "the rest": 6}, "shares_of_the_lowest_empty_state_percent": {"Th 5f": 96, "Th 6d": 2, "the rest": 1}}, "structure": {"cell": {"a": 6.375, "c": 8.67}, "sites": [["Cs", "2d", "1/3", "2/3", 0.1034], ["Na", "2c", 0, 0, 0.3007], ["Th", "2d", "1/3", "2/3", 0.6102], ["F", "6g", 0.0772, 0.389, 0.414], ["F", "6g", 0.1217, 0.3761, 0.7921]], "relaxed_in": "r²SCAN", "starting_structure": "a guess, made by putting other elements into another crystal's structure, and relaxing or resizing it with learned potentials"}, "ground_state": {"method": "r²SCAN", "program": "our DFT code", "energy_above_hull_meV_per_atom": 0, "magnetic_order": "none"}, "notes_on_the_results": {"notes": ["The highest energy at which Cs 5p holds most of the states is −3.89 eV, and the next band begins 1.05 eV above that."]}, "run_times": {"this_property": ["Our DFT code, r²SCAN single point with density of states (18 atoms, 75 k-points, 700-point k-mesh for the density of states): 23 s on 16 vCPUs (AMD EPYC)."]}}